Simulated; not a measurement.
{"reaction": "NbI5 + SiH3 → NbI4 + SiH3I", "what": "Abstraction in the gas: SiH3 takes I from Nb.", "about": "One reaction of two uncharged molecules in the gas. The first is a precursor for atomic layer or chemical vapour deposition, a fragment of one or the product of its earlier exchanges, and the other a co-reactant, etchant, by-product or radical that it may meet. Such reactions run where doses overlap, and are only analogues of those on a surface. The reaction was listed by rule, so the same pair may react faster in another way, and its molecules may never have been made. Each is taken as a monomer, though some, such as BH3 and many of Al's, dimerise. Formulas show which atoms are joined, and no multiple bonds.", "method": {"program": "PySCF 2.15.1, in Gaussian basis sets with density fitting. Elements beyond Kr have scalar-relativistic core potentials, and lighter ones no relativity.", "search": "The learned potential OrbMol-v2 searched each molecule's shapes, conformers and spins. It sought the path from random guesses with the bonds half made, and by drawing the free molecules together, and followed each saddle down on both sides. Isomers of one complex are taken to interconvert freely.", "structures": "The lowest few forms of each molecule and the lowest path's saddles were relaxed in ωB97X-D3(BJ), in def2-TZVP with def2-SVP on C and H. So were that path's intermediates, and the reactants' complex and the deepest one where the potential binds them by over 34 kJ/mol, in one whole spin. That functional also gave the harmonic vibrations (by finite differences), the dipoles, the Mayer bond orders and the Hirshfeld charges, whose free atoms are spherical, spin-restricted Hartree–Fock ones.", "energies": "Single points on those structures in def2-TZVPD, with no counterpoise correction. ωB97M-V is the main method, and each molecule has the spin that is lowest in it. Open shells are unrestricted, and so is a singlet saddle, pair's complex or molecule with a partly filled d shell, where ωB97X-D3(BJ) finds that lower. Those states were tested for stability only in that functional, from which the others start. The d⁰ molecules of Cr, Ru and Os were tested too, unless a doubt says otherwise, but are taken as open shells only where all four functionals prefer that by 8 kJ/mol or more, since exact exchange favours it. Other singlet molecules are restricted and untested. r²SCAN has no exact exchange, and usually puts barriers too low. Spin–orbit coupling is left out, but for the levels of free O, OH and halogen atoms, which are from separate first-order PBE0 runs in our DFT code.", "CCSD(T)": "On restricted Hartree–Fock orbitals with a frozen core, in def2-TZVPP, plus MP2's change on going to def2-QZVPP. It isn't extrapolated to a complete basis. Transition metals' outer s and p shells, and the d shells of Ga to Br and In to I, are correlated in these valence bases with no counterpoise correction, which overbinds their saddles and complexes (by up to 26 kJ/mol, or 39%, in a few tests in MP2).", "thermal_terms": "Ideal gases at 1 bar, of rigid rotors with unscaled harmonic vibrations, each in one conformer. The entropy of modes under about 100 cm⁻¹ is damped by Grimme's formula. All the methods share these terms.", "rates": "Transition-state theory from the free reactants over each saddle, with Eckart's tunnelling. That is in series with their meeting, as hard spheres 5 Å across, and with the products' parting, by detailed balance with such a meeting (or for a single product, with its falling apart at kT/h). They're forward rates, in the limit of high pressure, with any complex in a steady state. An error of 10 kJ/mol changes one eightfold at 300 °C. The shared entropies' error can be tenfold too, and isn't in the spread."}, "known_errors": ["Against measurements on small molecules, ωB97M-V missed three of our five marks. Its reaction enthalpies are off by 7 kJ/mol on average (8%) in 27 cases with no transition metal, which passed, and by 20 (24%) in 14 with one, which missed. Its 16 rates of abstraction are off threefold on average, which passed. Its 12 other rates are off twentyfold, and their changes between like cases by 106%, which missed. The worst are its only two of transition metals: Ti(NMe2)4 with NH3 is ten million times too slow, for no known reason, and Fe(CO)4 with H2, which changes spin, 20,000 times too fast. Its 20 activation energies are off by 7 kJ/mol (42%), which missed. In that order CCSD(T), which lacks that Ti case, is off by 6%, 16%, elevenfold, eightfold and 21%. Four more cases have no calculated rate. Nearly all the rates are of silanes and germanes, and none is of Mo, W, Ru, Rh or Ir, nor of an exchange between centres, a silylation, an addition to an oxo or a transfer of O.", "In 47 random cases with a rate, most of them small, a separate search from other random starts gave one over ten times higher in 1 (2%), by 300,000 times, and over ten times lower in 2.", "DFT refines only the potential's lowest saddle for a stage, unless that fails. "], "molecules": {"NbI5": {"spin": "singlet", "reacting_bonds": ["Nb–I 2.60 Å, order 1.27"], "charges_e": ["Nb +0.46"], "dipole_D": 0.14, "symmetry_number": 6}, "SiH3": {"spin": "doublet", "dipole_D": 0.01, "symmetry_number": 3}, "NbI4": {"spin": "doublet", "charges_e": ["Nb +0.40"], "dipole_D": 0.01, "symmetry_number": 12}, "SiH3I": {"spin": "singlet", "reacting_bonds": ["Si–I 2.42 Å, order 1.14"], "charges_e": ["Si +0.28"], "dipole_D": 1.18, "symmetry_number": 3}}, "reaction_enthalpy_at_298_K_kJ_mol": {"ωB97M-V": -215.0, "PW6B95-D3(BJ)": -174.8, "PBE0-D3(BJ)": -175.9, "r²SCAN-D4": -161.9, "CCSD(T)": -177.2, "range": "53.1 kJ/mol, 29% of their mean size", "signs": "agree"}, "of_which_zero_point_kJ_mol": 9.4, "reaction_entropy_at_298_K_J_mol_K": 4.6, "ωB97M-V_reaction_free_energy_at_1_bar_kJ_mol": {"100 °C": -217.0, "200 °C": -217.6, "300 °C": -218.2, "400 °C": -218.8}, "paths": [{"whole_spin": "doublet", "tries": 72, "path": "The lowest found. A lower one may exist.", "stages": [{"no_saddle_in_DFT": "On the potential the free reactants can fall together into the products' complex with no barrier. ωB97X-D3(BJ) single points at 13 places on that approach, from -3 to -233 kJ/mol over those molecules in their lowest spins, rise by 6 kJ/mol, so there may be a barrier of up to about that, but a search from their top found no saddle of this reaction."}]}], "rates": {"no_saddle": "The methods enter only by the reaction's free energy, so their agreement says nothing of the rate's error.", "°C": [100, 200, 300, 400], "log10_rate_constant_cm3_per_molecule_and_s": {"hard spheres": [-9.4, -9.3, -9.3, -9.3]}, "ωB97M-V_log10_chance_per_collision": [0.0, 0.0, 0.0, 0.0], "ωB97M-V_limited_at_300_°C_by": "the reactants' meeting, so this is only a ceiling, and the need to line up can make the real rate far lower"}, "doubts": ["Some of these results are doubtful; see the notes after them."], "notes_on_the_results": {"doubts": ["A stage of the doublet path has no saddle in DFT, and its rate takes that stage to be no bottleneck."]}, "run_times": ["search over shapes, conformers and spins, with the learned potential OrbMol-v2, 4 runs (4 to 6 atoms): 12 to 17 s each on 4 vCPUs (AMD EPYC).", "ωB97X-D3(BJ) relaxations and vibrations, and single points in four functionals, in PySCF (6 atoms): 2,190 s on 8 vCPUs (AMD EPYC).", "ωB97X-D3(BJ) relaxations and vibrations, and single points in four functionals, in PySCF, 2 runs (4 to 5 atoms): 22 to 50 s each on 4 vCPUs (AMD EPYC).", "ωB97X-D3(BJ) relaxations and vibrations, and single points in four functionals, in PySCF (5 atoms): 2,119 s on 16 vCPUs (Intel Xeon).", "search for a reaction's path, with the learned potential OrbMol-v2 (10 atoms): 117 s on 16 vCPUs (Intel Xeon).", "ωB97X-D3(BJ) single points along a path, and a saddle search from its top, in PySCF (10 atoms): 14,771 s on 16 vCPUs (Intel Xeon).", "CCSD(T) in a triple-zeta basis, and MP2 in that and a quadruple-zeta one, in PySCF, 2 runs (5 to 6 atoms): 2,899 to 5,202 s each on 32 vCPUs (AMD EPYC).", "CCSD(T) in a triple-zeta basis, and MP2 in that and a quadruple-zeta one, in PySCF, 2 runs (4 to 5 atoms): 16 to 39 s each on 4 vCPUs (AMD EPYC)."]}